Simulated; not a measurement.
{"formula": "Mg2NiIr3Sn4", "space_group": "P-4m2", "property": "Bader charges", "method": {"name": "r²SCAN, with Bader's analysis of the density", "program": "our DFT code", "known_error": "In our tests on over 100 crystals, our DFT code's and VASP's mean charges of an element differed by 0.01 e in the median, and by about 0.3 e at most, in perchlorates, where our DFT code's match a calculation with all the electrons."}, "notes": ["Sites are numbered by element in the order of the structure's list, and are given only where an element's atoms differ by 0.05 e or more.", "A Bader charge is not an oxidation state: in a salt it's usually smaller, and in an alloy it also counts how the atoms share the space.", "Our own script averages the atoms' charges, and gives any maximum of the density on a bond between two like atoms of a non-metal or metalloid to those atoms.", "Electrons between the atoms, as in an electride, count as an atom's unless the density has a maximum there.", "The values leave out spin–orbit coupling."], "values": {"mean_charges_e": {"Mg": 1.59, "Ni": -0.15, "Ir": -1.6, "Sn": 0.44}, "charges_of_unlike_sites_e": {"Ir1": -1.06, "Ir2": -1.87, "Sn1": 0.63, "Sn2": 0.63, "Sn3": 0.25}, "mean_basin_volumes_Å3": {"Mg": 7.7, "Ni": 15.5, "Ir": 28.6, "Sn": 20.6}}, "structure": {"cell": {"a": 4.131, "c": 11.667}, "sites": [["Mg", "2g", 0, 0.5, 0.2665], ["Ni", "1a", 0, 0, 0], ["Ir", "1b", 0.5, 0.5, 0], ["Ir", "2g", 0, 0.5, 0.6449], ["Sn", "1c", 0.5, 0.5, 0.5], ["Sn", "1d", 0, 0, 0.5], ["Sn", "2g", 0, 0.5, 0.8667]], "relaxed_in": "r²SCAN", "starting_structure": "a guess, made by putting other elements into a known structure and scaling its cell"}, "ground_state": {"method": "r²SCAN", "program": "our DFT code", "energy_above_hull_meV_per_atom": 240, "magnetic_order": "none"}, "run_times": {"this_property": ["Our DFT code, r²SCAN single point with Bader charges (10 atoms, 432 k-points): 48 s on 4 vCPUs (AMD EPYC)."]}}